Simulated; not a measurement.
{"formula": "LiCmTiO4", "space_group": "P4/nmm", "property": "magnetic ground state among collinear orders", "method": {"name": "r²SCAN", "program": "dft", "known_error": "On compounds of Ce, Yb and the actinides in our tests, it told rightly whether a magnet has a net moment or is an antiferromagnet in 29 of 41, and gave moments to 30 of 43 that have no magnetic order."}, "notes": ["The moments are spins alone, and a site's is that within a sphere whose radius is about 0.4 of its atom's shortest bond.", "The values with spin–orbit coupling rest on a further run, with no atom moved and the spins started along c. All the others leave it out.", "Nearly all the compounds of Cm from which the hull is built are copies of like elements' compounds, so a missing competing phase is likelier than usual.", "The gap in r²SCAN is typically 20 to 30% too narrow, by our tests.", "With spin–orbit coupling a gap in r²SCAN is usually too narrow, so it needn't be nearer the real one than the gap without."], "caution": "Some of these results are doubtful; see the notes after them.", "structure": {"origin_choice": 2, "cell": {"a": 3.71, "c": 12.065}, "sites": [["Li", "2a", 0.75, 0.25, 0], ["Cm", "2c", 0.25, 0.25, 0.3844], ["Ti", "2c", 0.25, 0.25, 0.7907], ["O", "2c", 0.25, 0.25, 0.5753], ["O", "2c", 0.25, 0.25, 0.9384], ["O", "4f", 0.75, 0.25, 0.2502]], "relaxed_in": "r²SCAN", "starting_structure": "a guess, made by putting other elements into another crystal's structure, with its cell estimated from like compounds, by learned potentials and a fit to DFT's volumes"}, "values": {"magnetic_order": "antiferromagnetic", "kind_of_order_is_decided_in_this_method": true, "net_moment_μB_per_formula_unit": 0.0, "site_moments_μB": {"Cm": [6.35, -6.35]}, "with_spin_orbit": {"sizes_of_spin_moments_μB": {"Cm": 6.17}}, "without_it_on_the_same_k_points": {"sizes_of_spin_moments_μB": {"Cm": 6.35}}, "list_of_orders": [{"order": "the ground state's order (spins opposed in all of the Cm–Cm pairs at 3.71 Å, half at 3.83 Å, none at 5.25 Å and half at 9.64 Å)", "energy_meV_per_magnetic_atom": -19.9}, {"order": "spins opposed in none of the Cm–Cm pairs at 3.71 Å, all at 3.83 Å, none at 5.25 Å and all at 9.64 Å", "energy_meV_per_magnetic_atom": -15.6}, {"order": "spins opposed in none of the Cm–Cm pairs at 3.71 Å, all at 3.83 Å, none at 5.25 Å and none at 9.64 Å", "energy_meV_per_magnetic_atom": -15.6}, {"order": "spins opposed in half of the Cm–Cm pairs at 3.71 Å, half at 3.83 Å, all at 5.25 Å and half at 9.64 Å", "energy_meV_per_magnetic_atom": -13.6}, {"order": "parallel spins", "energy_meV_per_magnetic_atom": 0}]}, "ground_state": {"method": "r²SCAN", "program": "dft", "energy_above_hull_meV_per_atom": 21}, "notes_on_the_results": {"notes": ["By their coarse meshes of k-points, the list's energies can be several meV off.", "Spins are opposed in all of the Cm–Cm pairs at 3.71 Å and in half at 3.83 Å. The spins form alternating (110) layers, 2.6 Å apart. The pairs that O bridges at over 140° are Cm–O–Cm at 5.25 Å (159°), all parallel.", "This is the lowest state found from seven collinear starts. The list's distances and energies, per Cm, are from rougher runs with fewer k-points, on the structure relaxed from parallel spins. With the full k-points, and relaxed only where that promised a gain, this state lies 19.7 meV per Cm below parallel spins. Relaxing this order promised next to no gain, so its structure is the one to which the parallel start relaxed. The list leaves out further states, from −10.0 up."]}}